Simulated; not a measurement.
{"material": "F-43m InP(110) on Fm-3m LaAs(100)", "family": "junctions of semiconductors and insulators", "design": {"substrate": "LaAs", "film": "InP", "fit": 1}, "method": "Our DFT code. r²SCAN+rVV10 with PAW at 480 eV and a dipole correction, on two stoichiometric slabs that meet at one interface, in vacuum. A metal's slab is about 12 Å thick, and another's about 18 to 22 Å, or less in the densest crystals. The learned potential PET-MAD, with D3, thins the strained film, relaxes each slab's far face, and searches the placings of a few stored endings. It moves a magnetic metal, and some other magnets, only as a whole, and those thin as a usual metal does. For up to three pairs of endings, DFT then relaxes up to 6 Å on each side of the interface, with the rest of the film rigid, and the same atoms of each slab alone. The values are those of the pair with the highest work of separation less the cost of its two cuts, which is the potential's less what the bare slabs gain in DFT. Band edges are the unstrained bulk crystals' in HSE06, plus spin–orbit shifts from r²SCAN in VASP where an element is as heavy as Cu (in a magnet, only with Se, Br, Te or I). They are lined up by the atoms' potentials in each slab's middle, and followed to the interface along any field there. Where a metal's carriers enter r²SCAN's own bands, they are read just behind the relaxed atoms. The crystals were relaxed once beforehand in VASP's r²SCAN+rVV10, and PET-MAD ranked their faces.", "check_against_measurements": {"summary": "The valence offsets were compared with published measurements on 103 pairs, whatever face was measured, and the conduction offsets on 40, many of them derived from measured gaps. They were 0.91 and 0.93 eV off (root mean square). Half of the valence offsets were within 0.38 eV, but 19 missed by over 1 eV, and the worst by 3.9 eV. Sorted afterwards, those with a face that is said to be made neutral by a partly filled plane, or with a warning of a field, did no better than predicting no change, and those with a gap of over 6 eV were about 1.2 eV off. The work and the dipole are unchecked. About a fifth of the library was added after this comparison: most of its magnets, ordered alloys and semimetals, every crystal of over 24 atoms, and those with Pr, Nd or a noble gas.", "properties": {"valence offset": {"bar": "missed, with a mean error in a change of 0.92 eV, against a bar of 0.35 and 1.76 for predicting no change", "least_change_taken_as_resolved": "0.95 eV"}, "conduction offset": {"bar": "missed, with a mean error in a change of 0.70 eV, against a bar of 0.35 and 1.42 for predicting no change", "least_change_taken_as_resolved": "0.95 eV"}}}, "known_limit": "Our DFT code often warns that a k-mesh, which is shifted off Γ, lacks the crystal's symmetry. For 107 bulk crystals with that warning, the HSE06 gaps were within 0.1 eV of VASP's. Its effect on the slabs is untested.", "no_result": "LaAs has no gap in HSE06 with spin–orbit coupling.", "run_times": ["structure search with the learned potential PET-MAD and D3 (130 atoms): 197 s on 16 vCPUs (AMD EPYC).", "r²SCAN+rVV10 potentials and edges of a bulk crystal in our DFT code, 2 runs (2 atoms): 5 to 13 s each on 16 vCPUs (AMD EPYC, Intel Xeon).", "HSE06 band edges of a bulk crystal in our DFT code, 2 runs (2 atoms): 5 to 19 s each on 16 vCPUs (AMD EPYC, Intel Xeon)."]}